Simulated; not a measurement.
{"property": "cleavage with guests", "host": "RuAl", "host_structure": "B2", "plane": "(1 1 0)", "guest": "Mo on Ru sites", "coverage": "1.99 per nm², which is 1 in 4 of the plane's own cells", "series": ["The cleavage of B2 RuAl on (1 1 0), with guests on Ru sites, 1 in 4 cells", "The cleavage of B2 RuAl on (1 1 0), with Mo on Ru sites"], "definition": "The guests lie in an ordered sheet at the cut. The work of separation is the energy to part the crystal at a cut, per unit area, and so is the sum of the two new faces' energies. The rigid one moves the two sides apart with no atom relaxed, and the traction is its slope with the opening. The relaxed work's change for each guest is the guest's energy on the new face less that in the crystal, which is the segregation energy in Rice and Wang's theory of embrittlement. A negative one weakens the crystal. The number of guests is fixed, as in a fast fracture, and every cell is neutral. The relaxed work takes them from their lowest form in the crystal to their lowest on a face, and the rigid one parts the crystal as it has relaxed around them. The rigid values are those of one cut. The cut one layer further along, or one that leaves the guests on the other half, can be weaker. Other defects of the same atoms in the crystal, such as an interstitial guest beside a vacancy, weren't searched, and may be lower. The z axis is the plane's normal, so a slab's upper face is (1 1 0).", "method": "r²SCAN in VASP 6.6.1 (a patched build), on 56 sites that are 14.8 Å thick, in a cell of 7.30 × 7.30 Å at 71°, with about 12.5 Å of vacuum once they're apart. The learned potential PET-MAD ranked the plane's cuts, of which r²SCAN's lowest was taken, and searched the clean faces for a reconstruction in this cell. It then relaxed the guest from the faces' outermost Ru sites, and from each sort of Ru site in the crystal, in 23 relaxations. r²SCAN relaxed the lowest forms, and every value and structure here is DFT's. In the crystal the plane's lattice and the cell's lean were held, and its height relaxed on the coarser mesh, so the traction at no opening isn't quite zero. Moments were tried with the guest in the crystal. In the guest's relaxations, the host's own atoms were given moments only on a face whose clean form has some. Proposed forms in which a layer peels off were left out, since in a metastable crystal they begin another phase. So were clean faces on which the search's heat or hard shakes had put an atom on another element's site, or sunk one metal below another, which takes diffusion. The slab's middle, with 8 of its atoms, was held as in the crystal. The rest was relaxed on 12 k-points, and the energy is on 32 k-points, with Methfessel–Paxton smearing of 0.2 eV and, where its faces differ, a dipole correction. A relaxation had that only if the slab has a gap and its two vacuum levels differ by over 1 eV. The closed cell has the same points in the plane, and its cut was opened by lengthening its third vector, with fewer points along that as it opens, which can move the curve's tail by up to 3% of the work. All values are from plane waves to 600 eV and the PAW datasets Ru_sv_GW, Al and Mo_sv_GW. Stresses were corrected for the basis's Pulay stress. Moments, parallel on each face, were tried on any d elements among the atoms that lose bonds. A magnetic state is given if it's over 4 meV lower, so where moments are just setting in, a traction can be too high by a few per cent of the peak. PBEsol, RPBE and r²SCAN+rVV10 repeated the key energies, and the traction at r²SCAN's peak, as single points on its structures, strained to their own lattices, but for r²SCAN+rVV10, which is on r²SCAN's. The other functionals had the starting moments of r²SCAN's magnetic states, and tried no others. Bader's charges are from critic2. Neighbours are listed out to 3.15 Å, or to 1.22 times the nearest one's distance if that is more, and gaps are those on the k-mesh. There is no spin–orbit coupling, zero-point motion or temperature.", "known_errors": "Values of this sort haven't been checked against measurements. In a few tests, a finer k-mesh, a thicker slab or single points in a second code, our DFT code, moved a guest's change in the relaxed work by about 0.01 eV, or under 1% of its cell's work. A harder search of 9 random cases moved none by over 0.01 eV. Those forms are included, but a face, or a guest on a site, may have a lower one too. The changes in the rigid work and the traction depend far more on the guest's form, and on how it lies to the cut: with N in AlN, two equally low forms give the first as 0.0 and −1.0 eV. ", "doubts": ["Some of these results are doubtful; see the notes after them."], "change_in_the_relaxed_work_eV_per_guest": {"r2SCAN": -0.44, "PBEsol": -0.55, "RPBE": -0.43, "r2SCAN+rVV10": -0.47}, "agreement_on_that_change": "The methods agree on the sign. They span 0.12 eV, or 25% of their mean size.", "change_in_the_relaxed_work_percent": {"r2SCAN": -2.9, "PBEsol": -3.4, "RPBE": -3.2, "r2SCAN+rVV10": -2.7}, "change_in_the_rigid_work_eV_per_guest": {"r2SCAN": 0.15, "PBEsol": 0.14, "RPBE": 0.17, "r2SCAN+rVV10": 0.15}, "change_in_the_peak_traction_percent": {"r2SCAN": -0.6, "PBEsol": -0.4, "RPBE": -0.2, "r2SCAN+rVV10": -0.5}, "agreement_on_the_traction's_change": "Every method is within 1.5 percentage points of zero.", "relaxed_work_of_separation_J_per_m2": {"with_guests": {"r2SCAN": 4.73, "PBEsol": 4.89, "RPBE": 3.99, "r2SCAN+rVV10": 5.29}, "clean": {"r2SCAN": 4.87, "PBEsol": 5.06, "RPBE": 4.12, "r2SCAN+rVV10": 5.44}}, "peak_traction_GPa": {"with_guests": {"r2SCAN": 35.1, "PBEsol": 34.7, "RPBE": 30.0, "r2SCAN+rVV10": 36.5}, "clean": {"r2SCAN": 35.3, "PBEsol": 34.9, "RPBE": 30.1, "r2SCAN+rVV10": 36.6}}, "cut": {"bonds_broken_in_the_cell": "16 Ru–Al of 2.58 Å, 8 Ru–Ru of 2.98 Å, 8 Al–Al of 2.98 Å", "outermost_atoms": "4 Ru + 4 Al on both faces", "gap_between_its_atomic_planes_ang": 2.11}, "perfect_crystal_r2SCAN": {"space_group": "Pm-3m (221)", "conventional_cell_to_which_the_indices_refer": {"a_ang": 2.981}, "atoms": [{"element": "Ru", "neighbours_ang": "8 Al at 2.582, 6 Ru at 2.981", "bader_charge_e": -2.05}, {"element": "Al", "neighbours_ang": "8 Ru at 2.582, 6 Al at 2.981", "bader_charge_e": 2.05}]}, "guest_in_the_crystal_r2SCAN": {"distance_from_the_cut's_middle_ang": 1.07, "neighbours_ang": "1 Ru at 2.584, 1 Ru at 2.624, 2 Al at 2.674, 4 Al at 2.763, 2 Ru at 2.800, 2 Al at 2.832, 2 Ru at 3.102", "bader_charge_e": 0.05, "expansion_along_the_normal_ang": 0.06, "starts_on_the_coarser_mesh": [{"start": "one of the search's", "energy_eV": 0.04, "distance_from_the_cut's_middle_ang": 1.06, "neighbours_ang": "8 Al at 2.751, 2 Ru at 2.789, 2 Ru at 2.838, 2 Ru at 2.853"}, {"start": "one of the search's", "ended": "as the one given"}], "structure": {"cell_ang": [[5.962, -4.216, 0.0], [5.962, 4.216, 0.0], [0.0, -2.108, 14.815]], "atoms_ang": ["Ru -0.006 2.063 1.016", "Al -1.566 0.038 1.204", "Ru -0.006 4.228 3.158", "Al -1.484 2.103 3.171", "Ru -0.006 6.319 5.287", "Al -1.472 4.215 5.315", "Ru -0.006 8.428 7.422", "Al -1.487 6.323 7.398", "Ru -0.006 10.556 9.554", "Al -1.486 8.428 9.536", "Ru -0.006 12.788 11.826", "Al -1.497 10.530 11.644", "Al -1.657 12.408 13.770", "Ru 2.986 2.112 1.080", "Al 1.555 0.038 1.204", "Ru 2.946 4.214 3.235", "Al 1.473 2.103 3.171", "Ru 2.978 6.321 5.294", "Al 1.461 4.215 5.315", "Ru 2.980 8.428 7.415", "Al 1.476 6.323 7.398", "Ru 2.943 10.540 9.474", "Al 1.475 8.428 9.536", "Ru 2.960 12.654 11.635", "Al 1.485 10.530 11.644", "Ru 2.788 14.692 13.763", "Al 1.646 12.408 13.770", "Ru 5.956 2.233 0.903", "Al 4.465 -0.010 1.068", "Ru 5.956 4.209 3.204", "Al 4.479 2.114 3.168", "Ru 5.956 6.321 5.285", "Al 4.474 4.212 5.314", "Ru 5.956 8.427 7.429", "Al 4.489 6.319 7.394", "Ru 5.956 10.534 9.508", "Al 4.477 8.442 9.546", "Ru 5.956 12.604 11.689", "Al 4.388 10.586 11.501", "Ru 5.956 14.735 13.763", "Al 4.447 12.691 13.761", "Ru 8.927 2.112 1.080", "Al 7.448 -0.010 1.068", "Ru 8.966 4.214 3.235", "Al 7.434 2.114 3.168", "Ru 8.935 6.321 5.294", "Al 7.438 4.212 5.314", "Ru 8.933 8.428 7.415", "Al 7.423 6.319 7.394", "Ru 8.969 10.540 9.474", "Al 7.435 8.442 9.546", "Ru 8.952 12.654 11.635", "Al 7.525 10.586 11.501", "Ru 9.124 14.692 13.763", "Al 7.465 12.691 13.761", "Mo -0.006 14.510 13.753"]}}, "guest_on_a_face_r2SCAN": {"face": "upper", "height_over_the_host's_outermost_atom_ang": -0.38, "neighbours_ang": "1 Ru at 2.493, 1 Ru at 2.508, 2 Al at 2.613, 2 Ru at 2.766, 4 Al at 2.815", "bader_charge_e": 0.13, "moment_muB": -0.01, "work_function_eV": {"upper_face": 4.67, "lower_face": 4.79}, "moment_muB_per_cell": 1.56, "starts_on_the_coarser_mesh": [{"start": "one of the search's", "ended": "as the one given"}, {"start": "one of the search's", "energy_eV": 0.0}], "structure": {"cell_ang": [[5.962, -4.216, 0.0], [5.962, 4.216, 0.0], [0.0, 0.0, 25.1]], "atoms_ang": ["Ru 0.001 2.110 6.254", "Al -1.490 0.006 6.294", "Ru 0.001 4.218 8.371", "Al -1.489 2.109 8.352", "Ru 0.001 6.324 10.458", "Al -1.489 4.217 10.471", "Ru 0.001 8.431 12.574", "Al -1.490 6.324 12.574", "Ru 0.001 10.538 14.745", "Al -1.477 8.422 14.708", "Ru 0.001 12.840 17.000", "Al -1.462 10.537 16.836", "Al -1.597 12.468 18.988", "Ru 2.988 2.110 6.256", "Al 1.491 0.006 6.294", "Ru 2.981 4.217 8.375", "Al 1.490 2.109 8.352", "Ru 2.982 6.324 10.455", "Al 1.490 4.217 10.471", "Ru 2.981 8.431 12.574", "Al 1.491 6.324 12.574", "Ru 2.926 10.538 14.639", "Al 1.478 8.422 14.708", "Ru 2.983 12.644 16.817", "Al 1.463 10.537 16.836", "Ru 2.749 14.755 18.924", "Al 1.598 12.468 18.988", "Ru 5.962 2.110 6.259", "Al 4.472 -0.002 6.294", "Ru 5.962 4.215 8.372", "Al 4.473 2.109 8.357", "Ru 5.962 6.324 10.454", "Al 4.473 4.215 10.471", "Ru 5.962 8.431 12.574", "Al 4.472 6.324 12.574", "Ru 5.962 10.538 14.688", "Al 4.485 8.438 14.708", "Ru 5.962 12.445 17.008", "Al 4.297 10.535 16.603", "Ru 5.962 14.751 18.924", "Al 4.362 12.825 18.993", "Ru 8.937 2.110 6.256", "Al 7.453 -0.002 6.294", "Ru 8.943 4.217 8.375", "Al 7.452 2.109 8.357", "Ru 8.943 6.324 10.455", "Al 7.452 4.215 10.471", "Ru 8.943 8.431 12.574", "Al 7.453 6.324 12.574", "Ru 8.999 10.538 14.639", "Al 7.440 8.438 14.708", "Ru 8.942 12.644 16.817", "Al 7.628 10.535 16.603", "Ru 9.176 14.755 18.924", "Al 7.563 12.825 18.993", "Mo 0.001 14.757 18.617"]}}, "clean_slab_r2SCAN": {"work_function_eV": 4.8, "moment_muB_per_cell": 2.61, "largest_move_from_the_crystal's_sites_ang": 0.04}, "rigid_opening_with_guests_r2SCAN": {"columns": ["opening_ang", "energy_J_per_m2", "traction_GPa", "largest_moment_muB"], "rows": ["0 | 0.0 | 0.06 | –", "0.25 | 0.39 | 27.1 | –", "0.45 | 1.018 | 34.5 | –", "0.53 | 1.296 | 35.1 | –", "0.65 | 1.71 | 34.2 | 0.4", "0.9 | 2.509 | 29.4 | 0.54", "1.4 | 3.662 | 17.2 | 0.6", "2.2 | 4.524 | 6.1 | 0.57", "apart | 4.925 | – | 0.6"]}, "rigid_opening_clean_r2SCAN": {"columns": ["opening_ang", "energy_J_per_m2", "traction_GPa", "largest_moment_muB"], "rows": ["0 | 0.0 | 0.04 | –", "0.25 | 0.389 | 27.1 | –", "0.45 | 1.019 | 34.6 | –", "0.53 | 1.299 | 35.3 | –", "0.65 | 1.712 | 34.2 | 0.27", "0.9 | 2.511 | 29.4 | 0.34", "1.4 | 3.653 | 16.9 | 0.35", "2.2 | 4.492 | 5.88 | 0.33", "apart | 4.876 | – | 0.32"]}, "notes_on_the_results": {"doubts": ["From either of two starts, a single point for PBEsol's value kept under half the moments of the state that it repeats, so it may be another magnetic state's.", "From either of two starts, a single point for RPBE's value kept under half the moments of the state that it repeats, so it may be another magnetic state's.", "r²SCAN gave the host's atoms at the faces moments of up to 0.6 μB, though the crystal isn't a magnet. It tends to overstate metals' magnetism."]}, "run_times": ["r²SCAN relaxation of the crystal, in VASP (2 atoms): 242 s on 16 vCPUs (AMD EPYC).", "a search of cuts and their faces on the learned potential PET-MAD (14 atoms): 96 s on 16 vCPUs (AMD EPYC).", "r²SCAN relaxation of a slab, in VASP, 2 runs (14 atoms): 678 to 755 s each on 16 vCPUs (AMD EPYC, Intel Xeon).", "r²SCAN relaxation of a slab, from a shake, in VASP (14 atoms): 1,520 s on 16 vCPUs (AMD EPYC).", "a search of faces in a wider cell on the learned potential PET-MAD (56 atoms): 302 s on 16 vCPUs (AMD EPYC).", "r²SCAN relaxation of a slab, in VASP, 5 runs (56 atoms): 2,863 to 11,526 s each on 32 vCPUs (AMD EPYC, Intel Xeon).", "r²SCAN relaxation of a slab, from a shake, in VASP (56 atoms): 13,866 s on 32 vCPUs (AMD EPYC).", "a search of a guest's sites on the learned potential PET-MAD (56 atoms): 122 s on 16 vCPUs (AMD EPYC).", "r²SCAN single point of the closed cell, in VASP, 3 runs (56 atoms): 1,090 to 2,026 s each on 32 vCPUs (AMD EPYC).", "r²SCAN single point of a slab, in VASP, 6 runs (56 atoms): 4,129 to 11,036 s each on 32 vCPUs (AMD EPYC, Intel Xeon).", "r²SCAN single point of a partly opened cut, in VASP, 14 runs (56 atoms): 1,429 to 11,794 s each on 32 vCPUs (AMD EPYC, Intel Xeon).", "PBEsol relaxation of the crystal, in VASP (2 atoms): 28 s on 16 vCPUs (AMD EPYC).", "PBEsol single point of the closed cell, in VASP, 2 runs (56 atoms): 920 to 1,498 s each on 32 vCPUs (AMD EPYC).", "PBEsol single point of a slab, in VASP, 8 runs (56 atoms): 2,849 to 5,931 s each on 32 vCPUs (AMD EPYC, Intel Xeon).", "PBEsol single point of a partly opened cut, in VASP, 2 runs (56 atoms): 1,486 to 1,795 s each on 32 vCPUs (AMD EPYC).", "RPBE relaxation of the crystal, in VASP (2 atoms): 31 s on 16 vCPUs (AMD EPYC).", "RPBE single point of the closed cell, in VASP, 2 runs (56 atoms): 760 to 1,536 s each on 32 vCPUs (AMD EPYC, Intel Xeon).", "RPBE single point of a slab, in VASP, 8 runs (56 atoms): 4,161 to 8,494 s each on 32 vCPUs (AMD EPYC, Intel Xeon).", "RPBE single point of a partly opened cut, in VASP, 2 runs (56 atoms): 1,496 to 1,749 s each on 32 vCPUs (AMD EPYC).", "r²SCAN+rVV10 single point of the closed cell, in VASP, 2 runs (56 atoms): 1,420 to 1,974 s each on 32 vCPUs (AMD EPYC, Intel Xeon).", "r²SCAN+rVV10 single point of a slab, in VASP, 6 runs (56 atoms): 3,779 to 11,354 s each on 32 vCPUs (AMD EPYC, Intel Xeon).", "r²SCAN+rVV10 single point of a partly opened cut, in VASP, 2 runs (56 atoms): 1,692 to 2,720 s each on 32 vCPUs (AMD EPYC, Intel Xeon).", "r²SCAN relaxation of the crystal with its guest, in VASP, 2 runs (56 atoms): 3,424 to 4,972 s each on 32 vCPUs (AMD EPYC, Intel Xeon).", "r²SCAN trial of moments, in VASP, 2 runs (56 atoms): 2,888 to 3,061 s each on 32 vCPUs (AMD EPYC, Intel Xeon)."]}